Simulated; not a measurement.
{"title": "On AgCl(100), one Ag atom takes 2 THF", "sort": "ligand addition", "series": [{"series": "On chlorides, heavier halides and chlorinated surfaces, a metal atom takes 2 THF", "what_changes": "the surface", "here": "AgCl(100)"}, {"series": "On AgCl(100), one Ag atom takes 2 of a neutral base", "what_changes": "the ligand", "here": "THF"}, {"series": "On AgCl(100), one Ag atom takes one THF after another", "what_changes": "their number", "here": 2}], "method": "The structures were to be converged with r²SCAN+rVV10 on a slab, in the DFT code, after any search for them with a learned potential.", "no_result": "In 144 relaxations, from the site as it was prepared, the potential found no minimum for the Ag atom with 2 THF on it, or for a state on the way to it. Most often a ligand was no longer bonded to the reacting atom.", "run_times": ["r²SCAN+rVV10 relaxation, with the learned potential PET-MAD choosing the steps, 11 runs (94 to 109 atoms): 35 to 181 s each on 16 vCPUs (AMD EPYC, Intel Xeon).", "r²SCAN+rVV10 single point, with a search for lower electronic states, 11 runs (94 to 109 atoms): 94 to 560 s each on 16 vCPUs (AMD EPYC, Intel Xeon, Intel Xeon 6975P-C).", "search for low forms with the learned potential PET-MAD and D3(BJ), 6 runs (94 to 109 atoms): 700 to 2,705 s each on 16 vCPUs (AMD EPYC, Intel Xeon).", "search for low forms with the learned potential PET-MAD and D3(BJ) (96 atoms): 1,474 s on 32 vCPUs (AMD EPYC).", "rev-vdW-DF2 single point, with a search for lower electronic states, 4 runs (94 to 109 atoms): 47 to 122 s each on 16 vCPUs (AMD EPYC, Intel Xeon).", "RPBE single point, with a search for lower electronic states, 4 runs (94 to 109 atoms): 36 to 98 s each on 16 vCPUs (AMD EPYC, Intel Xeon).", "HSE06-D3(BJ) single point, with a search for lower electronic states, 3 runs (94 to 96 atoms): 20 to 24 s each on one H200.", "ωB97M-V single point, with a search for lower electronic states, 3 runs (94 to 96 atoms): 50 to 63 s each on one H200.", "HSE06-D3(BJ) single point, with a search for lower electronic states (109 atoms): 28 s on one H100.", "ωB97M-V single point, with a search for lower electronic states (109 atoms): 63 s on one H100.", "search for a molecule's low forms with the learned potential OrbMol-v2, 3 runs (2 to 28 atoms): 11 to 142 s each on 8 vCPUs (AMD EPYC).", "r²SCAN+rVV10 relaxation of a molecule in the DFT code, with the learned potential OrbMol-v2 choosing the steps, 2 runs (2 to 13 atoms): 13 to 16 s each on 16 vCPUs (AMD EPYC).", "r²SCAN+rVV10 single point of a molecule in the DFT code, with a search for lower electronic states, 2 runs (2 to 13 atoms): 40 to 41 s each on 8 vCPUs (AMD EPYC).", "rev-vdW-DF2 single point of a molecule in the DFT code, with a search for lower electronic states, 2 runs (2 to 13 atoms): 26 s each on 8 vCPUs (AMD EPYC).", "RPBE single point of a molecule in the DFT code, with a search for lower electronic states, 2 runs (2 to 13 atoms): 12 to 13 s each on 8 vCPUs (AMD EPYC).", "HSE06-D3(BJ) single point of a molecule in the DFT code, with a search for lower electronic states, 2 runs (2 to 13 atoms): 25 to 38 s each on 8 vCPUs (AMD EPYC).", "a run of the DFT code that needed more memory (13 atoms): 41 s on 8 vCPUs (AMD EPYC).", "ωB97M-V single point of a molecule in the DFT code, with a search for lower electronic states (13 atoms): 18 s on one H200.", "ωB97M-V single point of a molecule in the DFT code, with a search for lower electronic states (2 atoms): 62 s on 8 vCPUs (AMD EPYC)."]}